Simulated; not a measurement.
{"formula": "Fr2TaOCl5", "space_group": "I4mm", "property": "effective masses", "method": {"name": "r²SCAN+rVV10 without spin–orbit coupling or phonons, as the bare bands' conductivity masses, averaged over each edge's carriers at 300 K", "program": "The DFT code and BoltzTraP2 26.3.1"}, "notes": ["A carrier's mass is the harmonic mean over directions.", "The distance to the next band is the least at one k-point, among the states within 0.1 eV of the edge.", "Spin–orbit coupling on its heavy atoms can change the masses markedly.", "Coordinates of k are in the reciprocal axes of the conventional cell.", "The remaining notes are on the crystal's structure and ground state.", "Nearly all the compounds of Fr from which the hull is built are copies of like elements' compounds, so a missing competing phase is likelier than usual.", "The gap of a halide in r²SCAN+rVV10 is typically 25 to 35% too narrow, by our tests."], "caution": "Some of these results are doubtful; see the notes after them.", "structure": {"cell": {"a": 7.059, "c": 10.868}, "sites": [["Fr", "4b", 0, 0.5, 0], ["Ta", "2a", 0, 0, 0.2298], ["O", "2a", 0, 0, 0.0697], ["Cl", "2a", 0, 0, 0.4729], ["Cl", "8c", 0.2403, 0.2403, 0.2504]], "relaxed_in": "r²SCAN+rVV10", "starting_structure": "a guess, made by putting other elements into another crystal's structure, with its cell estimated from like compounds, by learned potentials and a fit to DFT's volumes"}, "values": {"electron_mass_mₑ": 1.9, "electron_masses_by_direction_mₑ": {"in the ab plane": 1.3, "along c": 13}, "electron_density_of_states_mass_mₑ": 2.5, "effective_density_of_conduction_states_at_300_K_per_cm3": 9.7e+19, "conduction_bottom_at": "zone-boundary point k = (0, 0, 1)", "distance_to_the_next_conduction_band_eV": 1.55, "hole_mass_mₑ": 3.4, "hole_masses_by_direction_mₑ": {"in the ab plane": 3.0, "along c": 4.5}, "hole_density_of_states_mass_mₑ": 6.5, "effective_density_of_valence_states_at_300_K_per_cm3": 4.2e+20, "valence_top_at": "Γ", "distance_to_the_next_valence_band_eV": 0.0}, "ground_state": {"method": "r²SCAN+rVV10", "program": "dft", "energy_above_hull_meV_per_atom": 0, "magnetic_order": "none"}, "notes_on_the_results": {"notes": ["Two bands meet at the valence top, to within 5 meV."], "on_the_method": {"known_error": "We have no test on bands as narrow as its holes', whose masses depend strongly on the functional, and whose real carriers often hop as small polarons, while in our tests the electrons' masses of 12 semiconductors were 8% off HSE06's."}}, "run_times": {"this_property": ["r²SCAN+rVV10 single point with band energies (9 atoms, 75 k-points, bands at 27 k-points): 36 s on 4 vCPUs (Intel Xeon).", "r²SCAN+rVV10 single point with band energies, 4 runs (9 atoms, 75 k-points): from 43 s (bands at 232 k-points) to 53 s (bands at 149 k-points) on 16 vCPUs (Intel Xeon), summing to 3.1 min.", "BoltzTraP2, band interpolation and Boltzmann transport (9 atoms, 5 bands, 372 irreducible k-points): 5 s on 4 vCPUs (Intel Xeon).", "Together these used 53 vCPU-minutes."]}}